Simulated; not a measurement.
{"formula": "Ca4Cu4Si3", "space_group": "Cmcm", "property": "orbital make-up of the electronic states", "method": {"name": "r²SCAN, with Löwdin's projections of the states", "program": "our DFT code", "known_error": "In our tests on 61 crystals, our DFT code and VASP agreed within 0.05 eV on a centre and 1 point on a share nine times in ten, but another choice of orbitals often changes a share by 10 to 60% of itself, and typically moves a centre by 0.1 eV, or by 0.3 for an early metal's d and 0.7 for a metal's p."}, "notes": ["Our DFT code projects the states on free atoms' orbitals, made orthogonal by Löwdin's method, and our own script averages over energy, so counts and shares are approximate.", "A shell's centre is the mean energy of the middle 80% of its filled states, over all its element's atoms, and its marks are the means around their 10% and 90% points. Its count includes its share of the bonds, so a formally empty shell has one too.", "Energies are from the Fermi level, and states are counted down to −12 eV, or −17 for Si 3p. A shell may have gaps between its marks, so its centre is a mean and needn't be a level. Weight in a distant band can pull a mark far out, and the centre too.", "Densities of states are of both spins, and are converged to about 5%, except beside narrow peaks and in dips. Those at the Fermi level are averaged over about 0.1 eV, so beside a steep edge they take in its tail.", "The rest of the states lies in shells that aren't named, such as most elements' outer s, or in no orbital, as between the atoms. Most metals' empty p shells aren't projected on, so their neighbours' counts and shares take in part of that weight.", "The empty d shell of Ca is projected on for the shares, and not for the counts.", "The d shell of Ca is wide enough to take in part of the neighbours' states, so its weight at the Fermi level can be too high."], "values": {"filled_shells": {"Cu 3d": {"electrons_per_atom": 9.8, "centre_eV": -3.67, "lower_mark_eV": -4.6, "upper_mark_eV": -2.7}, "Si 3p": {"electrons_per_atom": 4.0, "centre_eV": -2.69, "lower_mark_eV": -5.4, "upper_mark_eV": -0.8}}, "states_at_the_fermi_level_per_eV_per_atom": 0.33, "mean_states_per_eV_per_atom_in_ranges_from_the_fermi_level": {"−1.5 to 0 eV": 0.38, "−0.3 to 0 eV": 0.35, "0 to 0.3 eV": 0.36, "0 to 1.5 eV": 0.52}, "shares_at_the_fermi_level_percent": {"Ca 3d": 39, "Si 3p": 24, "Cu 3d": 9, "the rest": 28}, "states_at_the_fermi_level_per_eV_per_atom_of_its_element": {"Ca 3d": 0.35, "Cu 3d": 0.078, "Si 3p": 0.28}}, "structure": {"cell": {"a": 4.216, "b": 10.304, "c": 19.915}, "sites": [["Ca", "4a", 0, 0, 0], ["Ca", "4c", 0, 0.2698, 0.25], ["Ca", "8f", 0, 0.4434, 0.6524], ["Cu", "8f", 0, 0.1518, 0.643], ["Cu", "8f", 0, 0.269, 0.5323], ["Si", "4c", 0, 0.9655, 0.25], ["Si", "8f", 0, 0.2825, 0.0887]], "relaxed_in": "r²SCAN", "starting_structure": "a guess, made by putting other elements into another crystal's structure, and relaxing or resizing it with learned potentials"}, "ground_state": {"method": "r²SCAN", "program": "our DFT code", "energy_above_hull_meV_per_atom": 4, "magnetic_order": "none"}, "notes_on_the_results": {"notes": ["Within 1.5 eV of the Fermi level the density of states, per eV and atom and averaged over about 0.1 eV, is highest (0.62) at +0.40 eV. Within 1.5 eV of the Fermi level it is lowest (0.18) at −0.45 eV."]}, "run_times": {"this_property": ["Our DFT code, r²SCAN single point with density of states, 2 runs (22 atoms, 243 k-points, 1,156-point k-mesh for the density of states): 1.7 to 1.8 min each on 16 vCPUs (AMD EPYC).", "Of these, the runs added for the analysis of the shells (methods run: r²SCAN) used 27 vCPU-minutes.", "Of these, the runs added for the analysis of the Fermi level (methods run: r²SCAN) used 28 vCPU-minutes.", "A calculation may also rest on runs that weren't added for it."]}}